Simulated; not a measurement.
{"series": "Substitutional Ta at the 1/2⟨111⟩ edge dislocation in bcc elements", "what_changes": "the host", "about": "These values are gathered from the members' own records, and the series may have further members that aren't given here. A pair of members is compared in the methods that have both. The methods disagree on it if two put it in opposite orders, each by more than any stated margin, and it's otherwise too close to tell if one is within that margin. Signs are counted likewise. A percentage is null where the mean size is within the margin. Agreement between methods doesn't show that they're right.", "quantities": [{"quantity": "the binding energy at the best place found, in eV (positive for attraction)", "methods_and_checks": ["Plane-wave PAW DFT, on periodic arrays of dislocations 1 to 4 nm apart. PBEsol relaxed the structures, or RPBE those of Fe, Co and Ni, and the other methods are single points. This kind of calculation narrowly missed its check against measurements. r²SCAN gave 9 of 13 bindings within a factor of 1.5 (median error 18%), while H in Al, N in Fe, O in Ta and Ag in Al were 36 to 70% too weak. Differences between like cases had 13 of 16 signs right, but a median error of 53%, where 50% was allowed. That covers only the hosts Al, Fe, Ni, Cu, Ag, Ta and W."], "members": [{"member": "Fe", "note": "Its record lists doubts.", "RPBE": 0.47, "r²SCAN": 0.42}, {"member": "Nb", "note": "Its record lists doubts.", "PBEsol": -0.01, "r²SCAN": -0.02, "RPBE": -0.01}, {"member": "Mo", "PBEsol": 0.23, "r²SCAN": 0.24, "RPBE": 0.22}, {"member": "W", "PBEsol": 0.35, "r²SCAN": 0.43, "RPBE": 0.37}], "agreement": {"margin": 0.03, "r²SCAN against RPBE": {"on_each_member's_sign": {"agree": 3, "disagree": 0, "too_close_to_tell": 1}, "on_each_pair's_order": {"agree": 5, "disagree": 0, "too_close_to_tell": 1}, "mean_difference": 0.005, "mean_absolute_difference_as_percent_of_the_mean_size": 13.1, "mean_absolute_difference_in_changes_between_members_as_percent_of_their_mean_size": 22.6}, "PBEsol against RPBE": {"on_each_member's_sign": {"agree": 2, "disagree": 0, "too_close_to_tell": 1}, "on_each_pair's_order": {"agree": 3, "disagree": 0}, "mean_difference": -0.00333, "mean_absolute_difference_as_percent_of_the_mean_size": 5.0, "mean_absolute_difference_in_changes_between_members_as_percent_of_their_mean_size": 7.9}}}]}